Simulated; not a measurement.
{"formula": "Ca3Cu7Ge4", "space_group": "Imm2", "property": "orbital make-up of the electronic states", "method": {"name": "r²SCAN, with Löwdin's projections of the states", "program": "our DFT code", "known_error": "In our tests on 61 crystals, our DFT code and VASP agreed within 0.05 eV on a centre and 1 point on a share nine times in ten, but another choice of orbitals often changes a share by 10 to 60% of itself, and typically moves a centre by 0.1 eV, or by 0.3 for an early metal's d and 0.7 for a metal's p."}, "notes": ["Our DFT code projects the states on free atoms' orbitals, made orthogonal by Löwdin's method, and our own script averages over energy, so counts and shares are approximate.", "A shell's centre is the mean energy of the middle 80% of its filled states, over all its element's atoms, and its marks are the means around their 10% and 90% points. Its count includes its share of the bonds, so a formally empty shell has one too.", "Energies are from the Fermi level, and states are counted down to −12 eV, or −17 for Ge 4s and Ge 4p. A shell may have gaps between its marks, so its centre is a mean and needn't be a level. Weight in a distant band can pull a mark far out, and the centre too.", "Densities of states are of both spins, and are converged to about 5%, except beside narrow peaks and in dips. Those at the Fermi level are averaged over about 0.1 eV, so beside a steep edge they take in its tail.", "The rest of the states lies in shells that aren't named, such as most elements' outer s, or in no orbital, as between the atoms. Most metals' empty p shells aren't projected on, so their neighbours' counts and shares take in part of that weight.", "The empty d shell of Ca is projected on for the shares, and not for the counts.", "The d shell of Ca is wide enough to take in part of the neighbours' states, so its weight at the Fermi level can be too high."], "structure": {"cell": {"a": 4.18, "b": 12.51, "c": 8.886}, "sites": [["Ca", "2a", 0, 0, 0], ["Ca", "4d", 0, 0.2982, 0.0032], ["Cu", "2a", 0, 0, 0.4892], ["Cu", "2b", 0, 0.5, 0.1764], ["Cu", "2b", 0, 0.5, 0.8177], ["Cu", "4d", 0, 0.1105, 0.7215], ["Cu", "4d", 0, 0.3497, 0.6339], ["Ge", "4d", 0, 0.135, 0.2782], ["Ge", "4d", 0, 0.3392, 0.3525]], "relaxed_in": "r²SCAN", "starting_structure": "a guess, made by putting other elements into another crystal's structure, and relaxing or resizing it with learned potentials"}, "values": {"filled_shells": {"Cu 3d": {"electrons_per_atom": 9.8, "centre_eV": -3.1, "lower_mark_eV": -4.1, "upper_mark_eV": -2.1}, "Ge 4s": {"electrons_per_atom": 1.6, "centre_eV": -8.69, "lower_mark_eV": -10.6, "upper_mark_eV": -3.0}, "Ge 4p": {"electrons_per_atom": 3.6, "centre_eV": -2.97, "lower_mark_eV": -5.9, "upper_mark_eV": -0.6}}, "states_at_the_fermi_level_per_eV_per_atom": 0.27, "mean_states_per_eV_per_atom_in_ranges_from_the_fermi_level": {"−1.5 to 0 eV": 0.43, "−0.3 to 0 eV": 0.32, "0 to 0.3 eV": 0.23, "0 to 1.5 eV": 0.29}, "shares_at_the_fermi_level_percent": {"Ge 4p": 36, "Ca 3d": 21, "Cu 3d": 18, "Ge 4s": 3, "the rest": 23}, "states_at_the_fermi_level_per_eV_per_atom_of_its_element": {"Ca 3d": 0.26, "Cu 3d": 0.095, "Ge 4s": 0.026, "Ge 4p": 0.33}}, "ground_state": {"method": "r²SCAN", "program": "our DFT code", "energy_above_hull_meV_per_atom": 62, "magnetic_order": "none"}, "notes_on_the_results": {"notes": ["Within 1.5 eV of the Fermi level the density of states, per eV and atom and averaged over about 0.1 eV, is highest (0.58) at −1.30 eV. Within 1.5 eV of the Fermi level it is lowest (0.20) at +0.30 eV."]}, "run_times": {"this_property": ["Our DFT code, r²SCAN single point with density of states, 2 runs (14 atoms, 9×9×9 k-mesh, 17×17×17 k-mesh for the density of states): 3.4 to 4.7 min each on 16 vCPUs (AMD EPYC).", "Of these, the runs added for the analysis of the shells (methods run: r²SCAN) used 75 vCPU-minutes.", "Of these, the runs added for the analysis of the Fermi level (methods run: r²SCAN) used 55 vCPU-minutes.", "A calculation may also rest on runs that weren't added for it."]}}